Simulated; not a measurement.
{"subject": "Segregation of P to the (11-23)[1-100] symmetric tilt boundary of Ru (hcp)", "series": ["Guests at the (11-23)[1-100] symmetric tilt boundary of Ru (hcp), in which the guest changes", "P at the grain boundaries of Ru (hcp), in which the boundary changes", "P at the (11-23)[1-100] symmetric tilt boundary of hcp metals, in which the host changes"], "method": "Plane-wave PAW r²SCAN, at a cutoff of 450 eV, with no spin–orbit coupling, zero-point energy or entropy. The periodic cell has 156 sites and one guest for every 0.83 nm² of the boundary, 9.2 Å from its images. Its size is fixed, and its second boundary, whose atoms are held, is 13.0 Å away. The learned potential PET-MAD proposed forms at the boundary from 64 starts. r²SCAN relaxed 9 of those forms, mostly the likeliest to be lowest. The perfect crystal, in a cell of 96 sites, was searched likewise. The starts had the guest both on sites and in holes, and an atom that it replaces goes to the perfect crystal. A guest beside a vacancy wasn't tried, and a large one may lie lower there. Relaxations ran to 0.015 eV/Å, looser than the program's default, on 4 k-points with a Gaussian smearing of 0.25 eV. Each energy is a single point on 25 k-points, at a smearing of 0.15 eV, with a search for lower electronic states, extrapolated to no smearing. In those the program solves a few k-points and interpolates to the rest, which isn't its default, and the search's trials take a coarser mesh. The other cells' meshes are about as dense. The other methods are such single points on r²SCAN's lowest structures, scaled to their own volume of Ru: PBEsol (360 eV, lengths × 0.9954) and RPBE (360 eV, lengths × 1.0116). Neighbours are an element's atoms up to 1.25 times as far as its nearest. A segregation energy is a form's energy less that of the guest's lowest form in the perfect crystal, so a negative one means that the boundary binds it. Whether the guest would dissolve or precipitate isn't tested.", "known_errors": "In our tests on 14 cases in metals, twice the area moved the lowest segregation energy by 0.04 eV on average (6% of the mean size, and at most 0.20 eV), and the change in the work of separation by 0.05 eV on average (5% of the mean size, and at most 0.39 eV). Harder searches on other potentials found a form over 0.05 eV lower, in the bulk or at the boundary, in none of 40 random cases, and on the faces in 1 of 40.", "lab_check": "This sort missed its lab check, of segregation energies in metals. Differences between guests' enthalpies in one metal were off by 0.43 eV, or 139% of their measured size. The median of three of our higher-energy boundaries stood for a polycrystal. Ours is the lowest site's energy at 0 K, while a measurement is made hot, and averages over many sites.", "clean_boundary": {"method": "r²SCAN", "crystal": "hcp", "disorientation_deg": 87.18, "energy_J_m2": 1.886, "excess_volume_A": 0.29, "work_of_separation_J_m2": 5.13, "roomiest_hole_radius_A": 2.09, "roomiest_hole_radius_in_the_bulk_A": 1.89, "repeat_in_coincidence_cells": 1, "found_by": "A search of 1,621 trials on interatomic potentials, ranked by the learned PET-MAD, varied the grains' slide, the boundary's number of atoms and its repeat, at the crystal's composition. r²SCAN relaxed the lowest candidates, and this is the lowest of those that ended soundly, or the simplest that ties with it."}, "in_the_perfect_crystal": [{"form": "in place of Ru", "r²SCAN": {"site_without_the_guest": {"neighbours": "12 Ru at a mean 2.67 Å", "Voronoi_volume_A3": 13.5}, "guest_to_neighbours_A": {"Ru": [2.63, 2.63, 2.63, 2.63, 2.64, 2.64, 2.71, 2.71, 2.72, 2.72, 2.73, 2.73]}, "guest_Voronoi_volume_A3": 13.5, "largest_move_of_the_host_A": 0.02, "guest_Bader_charge_e": -0.37}}], "at_the_boundary": [{"form": "in place of Ru, 0.6 Å from the plane", "such_places_per_nm2": 7.26, "r²SCAN": {"site_without_the_guest": {"neighbours": "10 Ru at a mean 2.67 Å", "Voronoi_volume_A3": 14.6}, "guest_off_that_site_A": 0.33, "guest_to_neighbours_A": {"Ru": [2.4, 2.42, 2.43, 2.46, 2.46, 2.59, 2.71, 2.82, 2.87, 2.98]}, "guest_Voronoi_volume_A3": 13.8, "largest_move_of_the_host_A": 0.27, "guest_Bader_charge_e": -0.28, "segregation_energy_eV": -1.71}}, {"form": "in place of Ru, 1.2 Å from the plane", "such_places_per_nm2": 7.26, "r²SCAN": {"site_without_the_guest": {"neighbours": "10 Ru at a mean 2.65 Å", "Voronoi_volume_A3": 14.2}, "guest_to_neighbours_A": {"Ru": [2.37, 2.44, 2.51, 2.51, 2.53, 2.57, 2.6, 2.63, 2.7]}, "guest_Voronoi_volume_A3": 13.3, "largest_move_of_the_host_A": 0.25, "guest_Bader_charge_e": -0.32, "segregation_energy_eV": -1.66}}, {"form": "interstitial, 0.3 Å from the plane", "such_places_per_nm2": 7.26, "r²SCAN": {"nearest_site_of_the_clean_cell_A": 1.71, "guest_to_neighbours_A": {"Ru": [2.23, 2.25, 2.27, 2.3, 2.31, 2.4, 2.6, 2.68]}, "guest_Voronoi_volume_A3": 11.4, "largest_move_of_the_host_A": 0.81, "guest_Bader_charge_e": -0.17, "segregation_energy_eV": -1.62}}, {"form": "interstitial, on the plane", "such_places_per_nm2": 3.63, "r²SCAN": {"nearest_site_of_the_clean_cell_A": 2.07, "guest_to_neighbours_A": {"Ru": [2.23, 2.23, 2.28, 2.28, 2.32, 2.32, 2.52, 2.53]}, "guest_Voronoi_volume_A3": 10.5, "largest_move_of_the_host_A": 0.21, "guest_Bader_charge_e": -0.21, "segregation_energy_eV": -1.49}}, {"form": "interstitial, on the plane", "such_places_per_nm2": 7.26, "r²SCAN": {"nearest_site_of_the_clean_cell_A": 1.83, "guest_to_neighbours_A": {"Ru": [2.19, 2.22, 2.23, 2.36, 2.4, 2.44, 2.51]}, "guest_Voronoi_volume_A3": 11.5, "largest_move_of_the_host_A": 0.4, "guest_Bader_charge_e": -0.16, "segregation_energy_eV": -1.41}}, {"form": "in place of Ru, 1.7 Å from the plane", "such_places_per_nm2": 7.26, "r²SCAN": {"site_without_the_guest": {"neighbours": "11 Ru at a mean 2.66 Å", "Voronoi_volume_A3": 13.8}, "guest_to_neighbours_A": {"Ru": [2.41, 2.47, 2.48, 2.48, 2.48, 2.59, 2.61, 2.72, 2.74, 2.97]}, "guest_Voronoi_volume_A3": 13.2, "largest_move_of_the_host_A": 0.29, "guest_Bader_charge_e": -0.29, "segregation_energy_eV": -1.35}}, {"form": "in place of Ru, on the plane (the roomiest site)", "such_places_per_nm2": 3.63, "r²SCAN": {"site_without_the_guest": {"neighbours": "12 Ru at a mean 2.77 Å", "Voronoi_volume_A3": 15.4}, "guest_off_that_site_A": 0.5, "guest_to_neighbours_A": {"Ru": [2.38, 2.45, 2.53, 2.54, 2.61, 2.62, 2.73, 2.74, 2.88]}, "guest_Voronoi_volume_A3": 14.8, "largest_move_of_the_host_A": 0.27, "guest_Bader_charge_e": -0.31, "segregation_energy_eV": -0.97}}, {"form": "in place of Ru, 3.6 Å from the plane (the tightest site)", "such_places_per_nm2": 7.26, "r²SCAN": {"site_without_the_guest": {"neighbours": "12 Ru at a mean 2.67 Å", "Voronoi_volume_A3": 13.4}, "guest_to_neighbours_A": {"Ru": [2.48, 2.49, 2.52, 2.53, 2.6, 2.63, 2.73, 2.73, 2.78, 2.79, 2.8, 2.98]}, "guest_Voronoi_volume_A3": 13.3, "largest_move_of_the_host_A": 0.08, "guest_Bader_charge_e": -0.34, "segregation_energy_eV": -0.29}}], "lowest_form": {"segregation_energy_eV": {"r²SCAN": -1.71, "PBEsol": -1.69, "RPBE": -1.61}, "agreement": "The methods agree on the sign. In r²SCAN, PBEsol and RPBE the boundary binds the guest. They span 0.10 eV, or 6% of the largest."}, "cohesion": {"method": "The cell is parted at the weakest cut that was found for the clean boundary (others may be as weak) by 13 Å of vacuum, with a dipole correction, and relaxed. The change in the work of separation is the guest's energy on the faces less that in its lowest form at the boundary (Rice and Wang's measure), so a positive one strengthens it and a negative one embrittles it. This is ideal brittle parting, with no plasticity, and it matters only as far as the guest gathers there. r²SCAN relaxed 3 of the potential's forms on the faces.", "lab_check": "This sort passed its lab check, of the sign of a guest's effect on cohesion in metals. Most of those measurements are loose, and the size of the change is unchecked.", "doubts": ["Some of these results are doubtful; see the notes after them."], "with_the_guest_in_its_lowest_form_on_or_just_under_either_face": {"form": "added, 0.7 Å beyond the outermost plane of a face", "r²SCAN": {"guest_to_neighbours_A": {"Ru": [2.35, 2.38, 2.42, 2.45, 2.7]}, "largest_move_of_the_host_A": 0.08, "guest_Bader_charge_e": -0.35, "change_in_work_function_eV": 0.19, "segregation_energy_eV": -3.33}, "change_in_work_of_separation_eV_per_guest": {"r²SCAN": -1.62, "PBEsol": -1.51, "RPBE": -1.51}, "at_this_coverage": {"r²SCAN": {"J_m2": -0.31, "percent_of_the_clean_work": -6.1}}, "agreement": "The methods agree on the sign. In r²SCAN, PBEsol and RPBE it lowers the work of separation of the boundary. They span 0.11 eV, or 7% of the largest."}, "with_the_guest_left_where_that_cut_finds_it": {"form": "in place of Ru, 0.2 Å beneath the outermost plane of a face", "r²SCAN": {"site_without_the_guest": {"neighbours": "6 Ru at a mean 2.59 Å"}, "guest_to_neighbours_A": {"Ru": [2.36, 2.4, 2.42, 2.5, 2.57, 2.76]}, "largest_move_of_the_host_A": 0.08, "guest_Bader_charge_e": -0.38, "change_in_work_function_eV": 0.05, "segregation_energy_eV": -3.32}, "change_in_work_of_separation_eV_per_guest": {"r²SCAN": -1.61, "PBEsol": -1.52, "RPBE": -1.46}, "at_this_coverage": {"r²SCAN": {"J_m2": -0.31, "percent_of_the_clean_work": -6.1}}, "agreement": "The methods agree on the sign. In r²SCAN, PBEsol and RPBE it lowers the work of this parting, which isn't the easiest. They span 0.15 eV, or 9% of the largest."}, "notes_on_the_results": {"doubts": ["In r²SCAN, on the faces, the cell without the guest is magnetic, which may be an artefact."]}}, "structure": {"about": "The lowest form at the boundary, relaxed in r²SCAN, in Å, from the guest outwards. The boundary is normal to z.", "cell": [[7.025, -5.884, 0.0], [7.025, 5.884, 0.0], [0.0, 0.0, 26.038]], "atoms": "P 0.00 0.00 0.00; Ru 2.01 0.32 1.27; Ru -1.31 1.69 -1.14; Ru 0.18 -1.71 -1.72; Ru -0.29 -0.67 2.35; Ru -2.17 -0.81 -0.83; Ru 0.98 0.77 -2.27; Ru 1.15 -2.30 0.83; Ru 1.06 2.59 -0.38; Ru 2.59 -0.86 -0.88; Ru -2.57 0.26 1.49; Ru -1.37 -0.17 -3.26; Ru -1.10 1.85 2.87; Ru -1.32 -3.33 -0.40; Ru 1.18 2.76 2.04; Ru -1.21 3.61 0.82; Ru 3.30 1.71 -1.21; Ru -1.15 -3.20 2.00; Ru 1.25 0.88 3.84; Ru 2.04 -1.58 3.33; Ru 0.18 3.21 -2.76; Ru -3.56 -2.29 0.83; Ru -2.17 -2.65 -2.77; Ru -3.71 0.76 -2.29; Ru 0.96 -4.17 -1.23; Ru -3.64 2.55 -0.39; Ru 0.96 -1.10 -4.22; Ru -2.63 -1.62 3.35; Ru 2.52 -2.67 -2.78; Ru 3.32 -0.17 -3.26; Ru -4.68 0.16 0.13; Ru 4.71 0.17 0.19; Ru -3.50 2.70 2.02; Ru 3.56 1.80 2.81; Ru -2.15 2.31 -3.73; Ru 0.18 1.37 -4.72; Ru -1.07 -0.08 4.85; Ru 4.35 -0.71 2.45; Ru 2.53 2.31 -3.74; Ru -0.29 -2.55 4.38; Ru 1.26 -4.04 2.86; Ru -4.51 -1.70 -1.73; Ru 0.15 5.09 -0.88; Ru 0.18 -3.57 -3.73; Ru -3.42 0.87 3.91; Ru 4.85 -1.71 -1.74; Ru -0.32 4.30 3.36; Ru -4.93 -0.68 2.47; Ru -3.73 -1.11 -4.22; Ru -1.38 -2.03 -5.21; Ru -0.07 -5.59 1.37; Ru -0.29 2.41 5.34; Ru 2.07 3.33 4.40; Ru 3.59 -0.08 4.86; Ru 1.27 -1.01 5.83; Ru -2.17 0.45 -5.70; Ru -2.63 3.34 4.40; Ru 5.65 0.76 -2.30; Ru 2.51 0.45 -5.70; Ru 3.31 -2.03 -5.21; Ru 0.96 3.85 -5.20; Ru -4.50 1.37 -4.73; Ru 2.05 -3.47 5.35; Ru 0.18 -0.47 -6.68; Ru 2.05 1.45 6.32; Ru -3.40 -1.02 5.84; Ru -6.05 -0.17 -3.27; Ru -2.64 -3.49 5.33; Ru 4.86 1.37 -4.72; Ru 0.96 -2.95 -6.19; Ru -1.38 2.93 -6.19; Ru -2.63 1.45 6.33; Ru 5.64 -1.11 -4.22; Ru 5.94 0.87 3.86; Ru -1.07 -1.96 6.81; Ru -0.28 0.52 7.30; Ru 0.95 2.00 -7.18; Ru -5.77 -0.08 4.87; Ru 3.31 2.94 -6.19; Ru -1.07 4.87 5.84; Ru -0.29 -4.43 6.32; Ru 0.17 -5.44 -5.69; Ru 3.61 -1.96 6.82; Ru 1.27 3.93 6.82; Ru -4.51 -0.46 -6.68; Ru -2.17 -1.41 -7.67; Ru 2.51 -1.41 -7.67; Ru 4.86 -0.47 -6.68; Ru -1.39 -3.88 -7.18; Ru -1.38 1.07 -8.13; Ru -3.73 2.00 -7.18; Ru 1.27 -2.89 7.80; Ru -1.07 3.00 7.80; Ru 4.40 0.52 7.30; Ru 2.05 -0.41 8.29; Ru -2.63 -0.41 8.29; Ru 3.30 1.07 -8.13; Ru -4.96 0.52 7.31; Ru 0.17 4.47 -7.67; Ru 0.16 -2.32 -8.61; Ru -3.41 -2.89 7.80; Ru 1.28 2.05 8.78; Ru 0.95 0.14 -9.13; Ru -0.28 -1.36 9.27; Ru 0.96 -4.81 -8.14; Ru -2.18 3.57 -8.62; Ru -1.06 -3.83 8.78; Ru -3.40 2.05 8.79; Ru 2.50 3.57 -8.62; Ru -1.07 1.12 9.74; Ru -3.73 0.14 -9.13; Ru -0.29 5.47 8.29; Ru 0.15 2.60 -9.65; Ru -1.39 -0.81 -10.17; Ru 4.41 -1.36 9.28; Ru -2.19 -3.28 -9.66; Ru 3.61 1.11 9.74; Ru 2.49 -3.28 -9.65; Ru -4.96 -1.36 9.28; Ru 2.07 -2.28 10.22; Ru 3.30 -0.81 -10.17; Ru 5.63 0.14 -9.13; Ru -2.61 -2.28 10.22; Ru 1.29 0.17 10.74; Ru -0.27 3.60 10.22; Ru -2.17 1.74 -10.53; Ru 1.27 -4.77 9.74; Ru 2.51 1.74 -10.53; Ru 1.01 -1.66 -11.01; Ru -3.40 0.17 10.74; Ru 0.17 -4.15 -10.53; Ru 0.95 5.07 -10.18; Ru -0.02 0.73 -11.64; Ru -3.68 -1.66 -11.01; Ru -0.26 -3.26 11.26; Ru 2.08 2.62 11.26; Ru -2.60 2.62 11.26; Ru -1.06 -0.80 11.79; Ru -1.34 4.22 -11.01; Ru -0.28 1.74 12.14; Ru 5.97 0.17 10.74; Ru 3.62 -0.80 11.79; Ru 4.67 0.73 -11.64; Ru -1.23 -2.68 -12.22; Ru -4.70 0.73 -11.64; Ru 1.12 3.21 -12.22; Ru 1.23 -1.66 12.61; Ru 3.46 -2.68 -12.22; Ru 2.06 -4.15 12.14; Ru 2.25 0.73 -12.79; Ru 4.41 1.74 12.14; Ru -2.43 0.73 -12.79; Ru -5.74 -0.80 11.79; Ru -3.46 -1.66 12.61; Ru -1.11 4.22 12.61; Ru -0.09 -5.15 -12.79"}, "run_times": ["relaxations with the learned potential PET-MAD, which propose the guest's sites, 3 runs (96 to 156 atoms): 162 to 433 s each on 16 vCPUs (AMD EPYC).", "r²SCAN relaxation, 15 runs (96 to 157 atoms): 79 to 709 s each on 8 vCPUs (AMD EPYC, Intel Xeon).", "r²SCAN single point, with a search for lower electronic states, in the DFT code, 2 runs (96 atoms): 659 to 805 s each on 8 vCPUs (AMD EPYC).", "PBEsol stresses of the perfect crystal, for its lattice, in the DFT code (2 atoms): 13 s on 16 vCPUs (AMD EPYC).", "PBEsol single point, with a search for lower electronic states, in the DFT code, 2 runs (96 atoms): 295 to 418 s each on 8 vCPUs (AMD EPYC).", "RPBE stresses of the perfect crystal, for its lattice, in the DFT code (2 atoms): 13 s on 16 vCPUs (AMD EPYC).", "RPBE single point, with a search for lower electronic states, in the DFT code, 2 runs (96 atoms): 255 to 379 s each on 8 vCPUs (AMD EPYC).", "r²SCAN single point, with a search for lower electronic states, in the DFT code (156 atoms): 1,541 s on 16 vCPUs (Intel Xeon).", "r²SCAN single point, with a search for lower electronic states, in the DFT code, 11 runs (156 to 157 atoms): 46 to 318 s each on one H200.", "PBEsol single point, with a search for lower electronic states, in the DFT code, 5 runs (156 to 157 atoms): 25 to 47 s each on one H200.", "RPBE single point, with a search for lower electronic states, in the DFT code, 5 runs (156 to 157 atoms): 25 to 54 s each on one H200.", "r²SCAN relaxation, 5 runs (156 to 157 atoms): 36 to 45 s each on one H200."]}